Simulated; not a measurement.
{"material": "Cm ScAl₃N₄(010) [wurtzite (11-20)] on P-4m2 AlInP₂(100) [zincblende (110)]", "family": "junctions of semiconductors and insulators", "design": {"substrate": "AlInP2", "film": "ScAl3N4", "fit": 1}, "method": "One abrupt interface between two stoichiometric slabs in vacuum, at 0 K, with the film strained to the substrate. Indices are on the axes of each space group's standard setting. Each crystal was relaxed beforehand in r²SCAN+rVV10 in VASP. The learned potential PET-MAD ranked its faces and endings, and with D3 chose the arrangement, and but for magnetic metals and some other magnets set the film's thinning and inner displacements and each slab's far face, which DFT holds as they are. r²SCAN+rVV10 in our DFT code (PAW, 480 eV, dipole correction) relaxed up to 6 Å on each side of the interface, and the same atoms of each slab alone, for up to three pairs of endings. The values are those of the pair with the highest work of separation less the cost of its two cuts, which is the potential's less what the bare slabs gain in DFT. Band edges are those of the unstrained bulk crystals in HSE06, plus any spin–orbit shift from r²SCAN in VASP, lined up by the atoms' potentials in each slab's middle, and followed to the interface along any field there.", "check_against_measurements": {"summary": "The valence offsets were compared with published measurements on 103 pairs, whatever face was measured, and the conduction offsets on 40, many of them derived from measured gaps. They were 0.91 and 0.93 eV off (root mean square). Half of the valence offsets were within 0.38 eV, but 19 missed by over 1 eV, and the worst by 3.9 eV. Sorted afterwards, those with a face that is said to be made neutral by a partly filled plane, or with a warning of a field, did no better than predicting no change, and those with a gap of over 6 eV were about 1.2 eV off. The work and the dipole are unchecked. About a fifth of the library was added after this comparison: most of its magnets, ordered alloys and semimetals, every crystal of over 24 atoms, and those with Pr, Nd or a noble gas.", "properties": {"valence offset": {"bar": "missed, with a mean error in a change of 0.92 eV, against a bar of 0.35 and 1.76 for predicting no change", "least_change_taken_as_resolved": "0.95 eV"}, "conduction offset": {"bar": "missed, with a mean error in a change of 0.70 eV, against a bar of 0.35 and 1.42 for predicting no change", "least_change_taken_as_resolved": "0.95 eV"}}}, "known_limit": "Our DFT code often warns that a k-mesh, which is shifted off Γ, lacks the crystal's symmetry. For 107 bulk crystals with that warning, the HSE06 gaps were within 0.1 eV of VASP's. Its effect on the slabs is untested.", "warnings": ["Under this face, AlInP₂'s ordered cell has planes with unlike shares of In and Al, where a random alloy's are alike. So its bare levels and the values belong to this ordering and ending, and needn't be the alloy's.", "AlInP₂ is a small ordered cell, which stands for a crystal whose mixed atoms are usually disordered. Its gap and band edges may differ from a random one's by a few tenths of an eV.", "ScAl₃N₄ is a small ordered cell, which stands for a crystal whose mixed atoms are usually disordered. Its gap and band edges may differ from a random one's by a few tenths of an eV.", "Nothing tests how far the two crystals would react in time, or whether this interface could be grown. Other faces, endings or oxygen contents can give very different values."], "caution": "Some of these results are doubtful; see the notes after them.", "substrate": {"formula": "AlInP2", "space_group": "P-4m2", "lattice_lengths_A": [4.0, 4.0, 5.688], "face": "(100)", "cells_in_the_ending": 1, "outer_planes_before_relaxing": "AlP, InP at 2.0 Å", "on_the_relaxed_bare_face": "each element's outermost atom lies at a depth of 0.0 Å for P, 0.7 Å for Al and 2.1 Å for In", "hse06_gap_eV": 2.19, "r2scan_rvv10_gap_without_spin_orbit_coupling_eV": 1.84, "spin_orbit_coupling_included": true, "bare_ionisation_energy_eV": 5.94, "bare_electron_affinity_eV": 3.76}, "film": {"formula": "ScAl3N4", "space_group": "Cm", "lattice_lengths_A": [11.554, 3.202, 5.592], "face": "(010)", "cells_in_the_ending": 1, "outer_planes_before_relaxing": "ScAl₃N₄, ScAl₃N₄ at 1.6 Å", "on_the_relaxed_bare_face": "each element's outermost atom lies at a depth of 0.0 Å for Sc, 0.1 Å for N and 0.5 Å for Al", "note": "The lattice lengths are the unstrained crystal's, and the bare levels the strained film's.", "hse06_gap_eV": 5.04, "r2scan_rvv10_gap_without_spin_orbit_coupling_eV": 4.23, "spin_orbit_coupling_included": false, "bare_ionisation_energy_eV": 6.05, "bare_electron_affinity_eV": 1.01}, "fit": "2 cells of ScAl₃N₄(010) on 5 of AlInP₂(100), with [001] along [001], in 113.7 Å² and 292 atoms; the film is strained by +1.7% and −1.1% in the plane and −0.1% along its normal", "values": {"valence_offset_eV": -1.84, "conduction_offset_eV": 1.01, "work_of_separation_J_per_m2": 1.37, "shortest_distance_across_A": 1.78, "interface_dipole_eV": -1.73, "alignment": "straddling (type I), with the lower conduction edge in AlInP₂ and the higher valence edge in AlInP₂"}, "standard_errors": {}, "definitions": {"valence_offset_eV": "The film's valence edge less the substrate's.", "conduction_offset_eV": "The film's conduction edge less the substrate's.", "work_of_separation_J_per_m2": "The energy to part the interface into two relaxed slabs, with the film still strained.", "shortest_distance_across_A": "The shortest distance between an atom of the substrate and one of the film.", "interface_dipole_eV": "How far joining raises the film's levels against the substrate's, from where a common vacuum level puts them."}, "search": ["the learned potential PET-MAD, with D3's dispersion, relaxed 32 placings of 2 pairs of endings, and has a work of separation of 1.49 J/m² for this one", "AlInP₂ ends, before relaxing and in one cell of its face, in AlP, InP at 2.0 Å", "ScAl₃N₄ ends, before relaxing and in one cell of its face, in ScAl₃N₄, ScAl₃N₄ at 1.6 Å", "AlInP₂'s indices are on its ordered cell's axes, and its (100) is the (110) face of its parent zincblende", "ScAl₃N₄'s indices are on its ordered cell's axes, and its (010) is the (11-20) face of its parent wurtzite"], "other_endings": ["in the same DFT with AlInP₂ ending in InP, AlP at 2.0 Å, which ranks 0.35 J/m² behind: valence offset −1.58 eV, conduction offset +1.28 eV, dipole −1.30 eV and work of separation 1.02 J/m², with a bare ionisation energy of 5.78 eV for AlInP₂ and N–P nearest across (its joined cell's furthest atom, of N, moved 0.75 Å)"], "bonding": "shortest distance across 1.78 Å (N–P, the film's atom first); contacts within 1.17 times their covalent radii and 0.7 Å of both atoms' shortest: N–P 0.9 per nm² at 1.78 Å, N–Al 5.3 per nm² at 1.86–2.02 Å, Al–P 4.4 per nm² at 2.36–2.59 Å, N–In 0.9 per nm² at 2.39 Å, Al–Al 1.8 per nm² at 2.58–2.60 Å, Sc–P 2.6 per nm² at 2.82–3.10 Å, Al–In 0.9 per nm² at 3.04 Å", "structure": {"cell_A": [[0.0, 5.688, 0.0], [-19.998, 0.0, 0.0], [0.0, 0.0, 51.2]], "symbols": "In P Al P In P Al P In P Al P In P Al P In P Al P In P Al P In P Al P In P Al P In P Al P In P Al P In P Al P In P Al P In P Al P In P Al P In P Al P In P Al P In P Al P In P Al P In P Al P In P Al P In P Al P In P Al P In P Al P In P Al P In P Al P Sc Al Al Al N N N N Sc Al Al Al N N N N Sc Al Al Al N N N N Sc Al Al Al N N N N Sc Al Al Al N N N N Sc Al Al Al N N N N Sc Al Al Al N N N N Sc Al Al Al N N N N Sc Al Al Al N N N N Sc Al Al Al N N N N Sc Al Al Al N N N N Sc Al Al Al N N N N Sc Al Al Al N N N N Sc Al Al Al N N N N Sc Al Al Al N N N N Sc Al Al Al N N N N Sc Al Al Al N N N N Sc Al Al Al N N N N Sc Al Al Al N N N N Sc Al Al Al N N N N Sc Al Al Al N N N N Sc Al Al Al N N N N Sc Al Al Al N N N N Sc Al Al Al N N N N", "substrate_atoms": 100, "positions_from_the_learned_potential_A": [[-16.0, 5.27, 7.48], [-14.0, 3.94, 6.89], [-14.0, 2.82, 8.98], [-16.0, 1.53, 9.03], [-16.0, 5.67, 11.07], [-14.0, 4.11, 11.02], [-14.0, 2.84, 13.04], [-16.0, 1.55, 13.04], [-16.0, 0.0, 15.04], [-14.0, 4.14, 15.04], [-14.0, 2.84, 17.04], [-16.0, 1.55, 17.04], [-16.0, 0.0, 19.04], [-14.0, 4.14, 19.04], [-14.03, 2.8, 20.97], [-16.03, 1.52, 21.07], [-15.99, 5.66, 23.02], [-14.03, 4.08, 22.97], [-13.48, 2.93, 24.92], [-15.61, 1.4, 25.17], [-12.0, 5.27, 7.48], [-10.0, 3.94, 6.89], [-10.0, 2.82, 8.98], [-12.0, 1.53, 9.03], [-12.0, 5.67, 11.07], [-10.0, 4.11, 11.02], [-10.0, 2.84, 13.04], [-12.0, 1.55, 13.04], [-12.0, 0.0, 15.04], [-10.0, 4.14, 15.04], [-10.0, 2.84, 17.04], [-12.0, 1.55, 17.04], [-12.0, 0.0, 19.04], [-10.0, 4.14, 19.04], [-10.0, 2.92, 21.09], [-11.98, 1.62, 20.98], [-12.02, 5.57, 22.74], [-9.96, 4.16, 23.26], [-9.93, 0.32, 25.06], [-12.0, 1.28, 24.83], [-8.01, 5.27, 7.48], [-6.0, 3.94, 6.89], [-6.0, 2.82, 8.98], [-8.0, 1.53, 9.03], [-8.0, 5.67, 11.07], [-6.0, 4.11, 11.02], [-6.0, 2.84, 13.04], [-8.0, 1.55, 13.04], [-8.0, 0.0, 15.04], [-6.0, 4.14, 15.04], [-6.0, 2.84, 17.04], [-8.0, 1.55, 17.04], [-8.0, 0.0, 19.04], [-6.0, 4.14, 19.04], [-5.98, 2.81, 20.99], [-8.02, 1.63, 20.96], [-7.91, 5.63, 22.76], [-6.0, 4.03, 23.01], [-6.7, 3.52, 25.24], [-7.86, 1.28, 24.9], [-4.01, 5.27, 7.48], [-2.0, 3.94, 6.89], [-2.0, 2.82, 8.98], [-4.0, 1.53, 9.03], [-4.0, 5.67, 11.07], [-2.0, 4.11, 11.02], [-2.0, 2.84, 13.04], [-4.0, 1.55, 13.04], [-4.0, 0.0, 15.04], [-2.0, 4.14, 15.04], [-2.0, 2.84, 17.04], [-4.0, 1.55, 17.04], [-4.0, 0.0, 19.04], [-2.0, 4.14, 19.04], [-2.01, 2.84, 21.03], [-4.0, 1.52, 21.08], [-4.11, 5.69, 23.09], [-2.01, 4.2, 23.02], [-2.27, 2.91, 24.94], [-3.87, 1.33, 25.22], [-0.01, 5.27, 7.48], [-18.0, 3.94, 6.89], [-18.0, 2.82, 8.98], [-0.0, 1.53, 9.03], [-20.0, 5.67, 11.07], [-18.0, 4.11, 11.02], [-18.0, 2.84, 13.04], [0.0, 1.55, 13.04], [0.0, 0.0, 15.04], [-18.0, 4.14, 15.04], [-18.0, 2.84, 17.04], [0.0, 1.55, 17.04], [0.0, 0.0, 19.04], [-18.0, 4.14, 19.04], [-18.0, 2.86, 21.04], [-19.99, 1.56, 21.08], [-19.97, 0.01, 23.05], [-17.98, 4.04, 23.16], [-17.73, 2.69, 25.15], [-19.99, 1.42, 25.23], [-14.95, 0.82, 44.31], [-17.18, 2.6, 43.72], [-19.73, 1.11, 43.85], [-12.3, 2.51, 43.83], [-15.42, 2.75, 44.01], [-17.92, 0.95, 43.95], [-10.55, 2.65, 44.23], [-13.01, 0.87, 43.95], [-9.94, 3.76, 42.64], [-12.35, 5.63, 42.5], [-14.81, 3.72, 42.53], [-17.34, 5.58, 42.5], [-10.43, 0.08, 42.5], [-12.85, 3.74, 42.49], [-15.48, 5.47, 42.62], [-17.86, 3.74, 42.45], [-14.9, 0.87, 40.97], [-17.28, 2.81, 40.85], [-19.82, 0.93, 40.9], [-12.35, 2.75, 40.87], [-15.37, 2.9, 40.9], [-17.85, 0.92, 40.9], [-10.47, 2.68, 40.96], [-12.82, 0.88, 40.88], [-9.88, 3.74, 39.31], [-12.27, 5.67, 39.31], [-14.81, 3.78, 39.31], [-17.35, 5.61, 39.31], [-10.36, 0.07, 39.31], [-12.85, 3.78, 39.31], [-15.48, 5.51, 39.31], [-17.8, 3.74, 39.31], [-14.88, 0.89, 37.71], [-17.27, 2.83, 37.71], [-19.81, 0.94, 37.71], [-12.35, 2.77, 37.71], [-15.36, 2.91, 37.71], [-17.85, 0.93, 37.71], [-10.48, 2.67, 37.71], [-12.8, 0.89, 37.71], [-9.88, 3.74, 36.12], [-12.27, 5.67, 36.11], [-14.81, 3.78, 36.12], [-17.35, 5.61, 36.12], [-10.36, 0.07, 36.12], [-12.85, 3.78, 36.11], [-15.48, 5.51, 36.12], [-17.8, 3.74, 36.11], [-14.88, 0.89, 34.52], [-17.27, 2.83, 34.51], [-19.81, 0.94, 34.52], [-12.35, 2.77, 34.52], [-15.36, 2.91, 34.52], [-17.85, 0.93, 34.52], [-10.48, 2.67, 34.52], [-12.8, 0.89, 34.52], [-9.88, 3.74, 32.92], [-12.27, 5.67, 32.92], [-14.81, 3.78, 32.92], [-17.35, 5.61, 32.92], [-10.36, 0.07, 32.92], [-12.85, 3.78, 32.92], [-15.48, 5.51, 32.92], [-17.8, 3.74, 32.92], [-14.89, 0.92, 31.34], [-17.28, 2.85, 31.36], [-19.81, 0.95, 31.36], [-12.32, 2.77, 31.33], [-15.38, 2.94, 31.31], [-17.85, 0.96, 31.32], [-10.45, 2.67, 31.24], [-12.82, 0.9, 31.32], [-9.89, 3.67, 29.57], [-12.28, 5.65, 29.76], [-14.81, 3.83, 29.78], [-17.35, 5.65, 29.78], [-10.39, 0.01, 29.74], [-12.86, 3.75, 29.67], [-15.48, 5.58, 29.64], [-17.85, 3.81, 29.79], [-14.95, 1.06, 28.11], [-17.4, 2.9, 28.23], [-19.84, 1.02, 28.23], [-12.35, 2.71, 28.1], [-15.52, 3.04, 28.19], [-17.9, 1.0, 28.16], [-10.51, 2.49, 27.9], [-12.9, 0.87, 28.15], [-9.87, 3.29, 26.15], [-12.24, 5.55, 26.71], [-14.94, 4.08, 26.85], [-17.52, 5.66, 26.67], [-10.37, 5.29, 26.72], [-13.13, 3.84, 26.57], [-15.67, 0.04, 26.35], [-17.94, 3.85, 26.63], [-4.95, 0.82, 44.31], [-7.18, 2.6, 43.72], [-9.73, 1.11, 43.85], [-2.3, 2.51, 43.83], [-5.42, 2.75, 44.01], [-7.92, 0.95, 43.95], [-0.55, 2.65, 44.23], [-3.01, 0.87, 43.95], [-19.94, 3.76, 42.64], [-2.35, 5.63, 42.5], [-4.81, 3.72, 42.53], [-7.34, 5.58, 42.5], [-0.44, 0.08, 42.5], [-2.85, 3.74, 42.49], [-5.48, 5.47, 42.62], [-7.86, 3.74, 42.45], [-4.9, 0.87, 40.97], [-7.28, 2.81, 40.85], [-9.82, 0.93, 40.9], [-2.35, 2.75, 40.87], [-5.37, 2.9, 40.9], [-7.85, 0.92, 40.9], [-0.47, 2.68, 40.96], [-2.82, 0.88, 40.88], [-19.88, 3.74, 39.31], [-2.27, 5.67, 39.31], [-4.81, 3.78, 39.31], [-7.35, 5.61, 39.31], [-0.36, 0.07, 39.31], [-2.85, 3.78, 39.31], [-5.49, 5.51, 39.31], [-7.8, 3.74, 39.31], [-4.88, 0.89, 37.71], [-7.27, 2.83, 37.71], [-9.81, 0.94, 37.71], [-2.35, 2.77, 37.71], [-5.36, 2.91, 37.71], [-7.85, 0.93, 37.71], [-0.49, 2.67, 37.71], [-2.8, 0.89, 37.71], [-19.88, 3.74, 36.12], [-2.27, 5.67, 36.11], [-4.81, 3.78, 36.12], [-7.35, 5.61, 36.12], [-0.36, 0.07, 36.12], [-2.85, 3.78, 36.11], [-5.49, 5.51, 36.12], [-7.8, 3.74, 36.11], [-4.88, 0.89, 34.52], [-7.27, 2.83, 34.51], [-9.81, 0.94, 34.52], [-2.35, 2.77, 34.52], [-5.36, 2.91, 34.52], [-7.85, 0.93, 34.52], [-0.49, 2.67, 34.52], [-2.8, 0.89, 34.52], [-19.88, 3.74, 32.92], [-2.27, 5.67, 32.92], [-4.81, 3.78, 32.92], [-7.35, 5.61, 32.92], [-0.36, 0.07, 32.92], [-2.85, 3.78, 32.92], [-5.49, 5.51, 32.92], [-7.8, 3.74, 32.92], [-4.92, 0.87, 31.28], [-7.28, 2.8, 31.34], [-9.8, 0.91, 31.32], [-2.36, 2.76, 31.38], [-5.37, 2.89, 31.34], [-7.83, 0.9, 31.3], [-0.49, 2.66, 31.32], [-2.83, 0.9, 31.35], [-19.91, 3.8, 29.8], [-2.31, 5.67, 29.8], [-4.8, 3.71, 29.77], [-7.31, 5.54, 29.76], [-0.4, 0.11, 29.74], [-2.83, 3.77, 29.76], [-5.43, 5.45, 29.6], [-7.81, 3.68, 29.72], [-4.9, 0.7, 27.88], [-7.24, 2.74, 28.18], [-9.79, 0.77, 28.15], [-2.28, 2.76, 28.27], [-5.3, 2.71, 28.21], [-7.82, 0.86, 28.18], [-0.42, 2.75, 28.12], [-2.81, 0.92, 28.23], [-0.06, 3.82, 26.49], [-2.34, 0.09, 26.65], [-4.51, 3.53, 26.74], [-7.37, 5.48, 26.71], [-0.43, 0.28, 26.5], [-2.62, 3.87, 26.62], [-5.61, 4.87, 26.25], [-7.92, 3.69, 26.65]], "relaxed_positions_A": [[-16.0, 5.27, 7.48], [-14.0, 3.94, 6.89], [-14.0, 2.82, 8.98], [-16.0, 1.53, 9.03], [-16.0, 5.67, 11.07], [-14.0, 4.11, 11.02], [-14.0, 2.84, 13.04], [-16.0, 1.55, 13.04], [-16.0, 0.0, 15.04], [-14.0, 4.14, 15.04], [-14.0, 2.84, 17.04], [-16.0, 1.55, 17.04], [-16.0, 0.0, 19.04], [-14.0, 4.14, 19.04], [-14.18, 2.78, 21.0], [-16.03, 1.34, 21.24], [-15.89, 5.45, 23.88], [-13.89, 4.24, 22.84], [-13.33, 3.05, 24.74], [-15.45, 2.1, 24.87], [-12.0, 5.27, 7.48], [-10.0, 3.94, 6.89], [-10.0, 2.82, 8.98], [-12.0, 1.53, 9.03], [-12.0, 5.67, 11.07], [-10.0, 4.11, 11.02], [-10.0, 2.84, 13.04], [-12.0, 1.55, 13.04], [-12.0, 0.0, 15.04], [-10.0, 4.14, 15.04], [-10.0, 2.84, 17.04], [-12.0, 1.55, 17.04], [-12.0, 0.0, 19.04], [-10.0, 4.14, 19.04], [-10.0, 2.92, 21.07], [-12.0, 1.73, 20.87], [-11.95, 5.69, 22.6], [-9.98, 4.12, 23.2], [-9.98, 0.24, 24.99], [-12.0, 1.23, 24.8], [-8.01, 5.27, 7.48], [-6.0, 3.94, 6.89], [-6.0, 2.82, 8.98], [-8.0, 1.53, 9.03], [-8.0, 5.67, 11.07], [-6.0, 4.11, 11.02], [-6.0, 2.84, 13.04], [-8.0, 1.55, 13.04], [-8.0, 0.0, 15.04], [-6.0, 4.14, 15.04], [-6.0, 2.84, 17.04], [-8.0, 1.55, 17.04], [-8.0, 0.0, 19.04], [-6.0, 4.14, 19.04], [-5.97, 2.77, 20.98], [-8.02, 1.6, 20.96], [-7.9, 5.56, 22.73], [-6.02, 3.95, 23.0], [-6.74, 3.32, 25.19], [-7.9, 1.18, 24.87], [-4.01, 5.27, 7.48], [-2.0, 3.94, 6.89], [-2.0, 2.82, 8.98], [-4.0, 1.53, 9.03], [-4.0, 5.67, 11.07], [-2.0, 4.11, 11.02], [-2.0, 2.84, 13.04], [-4.0, 1.55, 13.04], [-4.0, 0.0, 15.04], [-2.0, 4.14, 15.04], [-2.0, 2.84, 17.04], [-4.0, 1.55, 17.04], [-4.0, 0.0, 19.04], [-2.0, 4.14, 19.04], [-1.98, 2.84, 21.06], [-3.98, 1.5, 21.07], [-4.12, 5.63, 23.07], [-2.02, 4.17, 23.08], [-2.39, 2.76, 24.94], [-4.14, 1.33, 25.19], [-0.01, 5.27, 7.48], [-18.0, 3.94, 6.89], [-18.0, 2.82, 8.98], [-0.0, 1.53, 9.03], [-20.0, 5.67, 11.07], [-18.0, 4.11, 11.02], [-18.0, 2.84, 13.04], [0.0, 1.55, 13.04], [0.0, 0.0, 15.04], [-18.0, 4.14, 15.04], [-18.0, 2.84, 17.04], [0.0, 1.55, 17.04], [0.0, 0.0, 19.04], [-18.0, 4.14, 19.04], [-17.87, 2.82, 21.09], [-19.96, 1.57, 21.06], [-19.89, -0.03, 23.02], [-17.99, 3.97, 23.24], [-17.79, 2.34, 25.17], [-20.28, 1.42, 25.13], [-14.96, 0.7, 44.22], [-17.19, 2.49, 43.64], [-19.74, 1.0, 43.77], [-12.31, 2.4, 43.74], [-15.43, 2.64, 43.92], [-17.93, 0.84, 43.87], [-10.56, 2.54, 44.15], [-13.02, 0.76, 43.87], [-9.95, 3.64, 42.56], [-12.36, 5.52, 42.42], [-14.82, 3.6, 42.45], [-17.35, 5.47, 42.42], [-10.45, -0.04, 42.42], [-12.86, 3.62, 42.41], [-15.49, 5.36, 42.54], [-17.87, 3.63, 42.36], [-14.91, 0.76, 40.88], [-17.29, 2.7, 40.77], [-19.83, 0.82, 40.81], [-12.36, 2.64, 40.79], [-15.38, 2.79, 40.81], [-17.86, 0.8, 40.81], [-10.48, 2.57, 40.88], [-12.83, 0.77, 40.79], [-9.9, 3.62, 39.23], [-12.28, 5.56, 39.23], [-14.82, 3.67, 39.23], [-17.36, 5.5, 39.23], [-10.37, -0.05, 39.23], [-12.86, 3.66, 39.23], [-15.5, 5.4, 39.23], [-17.81, 3.62, 39.23], [-14.9, 0.78, 37.63], [-17.28, 2.71, 37.63], [-19.82, 0.82, 37.63], [-12.36, 2.66, 37.63], [-15.37, 2.8, 37.63], [-17.86, 0.82, 37.63], [-10.5, 2.55, 37.63], [-12.81, 0.78, 37.63], [-9.9, 3.62, 36.03], [-12.28, 5.56, 36.03], [-14.82, 3.67, 36.03], [-17.36, 5.5, 36.03], [-10.37, -0.05, 36.03], [-12.86, 3.66, 36.03], [-15.5, 5.4, 36.03], [-17.81, 3.62, 36.03], [-14.9, 0.78, 34.43], [-17.28, 2.71, 34.43], [-19.82, 0.82, 34.43], [-12.36, 2.66, 34.43], [-15.37, 2.8, 34.43], [-17.86, 0.82, 34.43], [-10.5, 2.55, 34.43], [-12.81, 0.78, 34.43], [-9.9, 3.62, 32.83], [-12.28, 5.56, 32.83], [-14.82, 3.67, 32.83], [-17.36, 5.5, 32.83], [-10.37, -0.05, 32.83], [-12.86, 3.66, 32.83], [-15.5, 5.4, 32.83], [-17.81, 3.62, 32.83], [-14.92, 0.77, 31.17], [-17.27, 2.71, 31.27], [-19.8, 0.82, 31.24], [-12.35, 2.64, 31.24], [-15.38, 2.8, 31.27], [-17.84, 0.81, 31.24], [-10.46, 2.55, 31.19], [-12.84, 0.77, 31.25], [-9.97, 3.55, 29.48], [-12.33, 5.53, 29.66], [-14.82, 3.64, 29.68], [-17.33, 5.48, 29.65], [-10.42, -0.11, 29.68], [-12.84, 3.61, 29.61], [-15.46, 5.39, 29.53], [-17.86, 3.64, 29.72], [-15.02, 0.72, 27.74], [-17.37, 2.68, 28.16], [-19.83, 0.89, 28.08], [-12.41, 2.56, 27.99], [-15.49, 2.7, 28.22], [-17.92, 0.79, 28.1], [-10.53, 2.36, 27.86], [-12.91, 0.73, 28.07], [-9.95, 3.17, 26.09], [-12.27, 5.41, 26.64], [-15.01, 3.55, 26.67], [-17.51, 5.45, 26.45], [-10.37, 5.17, 26.65], [-13.07, 3.7, 26.52], [-15.7, -0.53, 26.25], [-18.06, 3.58, 26.63], [-4.96, 0.7, 44.22], [-7.19, 2.49, 43.64], [-9.74, 1.0, 43.77], [-2.31, 2.4, 43.74], [-5.43, 2.64, 43.92], [-7.93, 0.84, 43.87], [-0.56, 2.54, 44.15], [-3.02, 0.76, 43.87], [-19.95, 3.64, 42.56], [-2.36, 5.52, 42.42], [-4.82, 3.6, 42.45], [-7.35, 5.47, 42.42], [-0.45, -0.04, 42.42], [-2.86, 3.62, 42.41], [-5.49, 5.36, 42.54], [-7.87, 3.63, 42.36], [-4.91, 0.76, 40.88], [-7.29, 2.7, 40.77], [-9.83, 0.82, 40.81], [-2.36, 2.64, 40.79], [-5.38, 2.79, 40.81], [-7.86, 0.8, 40.81], [-0.48, 2.57, 40.88], [-2.83, 0.77, 40.79], [-19.89, 3.62, 39.23], [-2.28, 5.56, 39.23], [-4.82, 3.67, 39.23], [-7.36, 5.5, 39.23], [-0.37, -0.05, 39.23], [-2.86, 3.66, 39.23], [-5.5, 5.4, 39.23], [-7.81, 3.62, 39.23], [-4.9, 0.78, 37.63], [-7.28, 2.71, 37.63], [-9.82, 0.82, 37.63], [-2.36, 2.66, 37.63], [-5.37, 2.8, 37.63], [-7.86, 0.82, 37.63], [-0.5, 2.55, 37.63], [-2.81, 0.78, 37.63], [-19.89, 3.62, 36.03], [-2.28, 5.56, 36.03], [-4.82, 3.67, 36.03], [-7.36, 5.5, 36.03], [-0.37, -0.05, 36.03], [-2.86, 3.66, 36.03], [-5.5, 5.4, 36.03], [-7.81, 3.62, 36.03], [-4.9, 0.78, 34.43], [-7.28, 2.71, 34.43], [-9.82, 0.82, 34.43], [-2.36, 2.66, 34.43], [-5.37, 2.8, 34.43], [-7.86, 0.82, 34.43], [-0.5, 2.55, 34.43], [-2.81, 0.78, 34.43], [-19.89, 3.62, 32.83], [-2.28, 5.56, 32.83], [-4.82, 3.67, 32.83], [-7.36, 5.5, 32.83], [-0.37, -0.05, 32.83], [-2.86, 3.66, 32.83], [-5.5, 5.4, 32.83], [-7.81, 3.62, 32.83], [-4.94, 0.75, 31.17], [-7.31, 2.68, 31.26], [-9.82, 0.79, 31.23], [-2.36, 2.64, 31.28], [-5.41, 2.77, 31.27], [-7.84, 0.78, 31.23], [-0.49, 2.55, 31.23], [-2.86, 0.79, 31.27], [-19.91, 3.67, 29.65], [-2.33, 5.56, 29.7], [-4.83, 3.59, 29.69], [-7.35, 5.42, 29.68], [-0.43, -0.01, 29.63], [-2.87, 3.66, 29.7], [-5.47, 5.32, 29.53], [-7.87, 3.57, 29.66], [-4.97, 0.59, 27.78], [-7.31, 2.62, 28.12], [-9.83, 0.64, 28.08], [-2.32, 2.66, 28.18], [-5.38, 2.59, 28.17], [-7.86, 0.73, 28.13], [-0.48, 2.63, 28.01], [-2.9, 0.83, 28.17], [-0.05, 3.74, 26.33], [-2.42, 0.01, 26.57], [-4.58, 3.41, 26.69], [-7.45, 5.33, 26.64], [-0.54, 0.19, 26.39], [-2.73, 3.79, 26.6], [-5.71, 4.72, 26.22], [-7.99, 3.54, 26.6]], "largest_force_eV_per_A": 0.077}, "notes_on_the_results": {"warnings": ["The joined cell has rearranged, moving an atom of Al in AlInP₂ by 2.6 Å, and another search could end elsewhere."]}, "run_times": ["structure search with the learned potential PET-MAD and D3 (292 atoms): 728 s on 16 vCPUs (Intel Xeon).", "r²SCAN+rVV10 potentials and edges of a bulk crystal in our DFT code, 2 runs (4 to 8 atoms): 4 to 5 s each on 16 vCPUs (AMD EPYC).", "HSE06 band edges of a bulk crystal in our DFT code, 2 runs (4 to 8 atoms): 7 to 8 s each on 16 vCPUs (AMD EPYC).", "r²SCAN+rVV10 relaxation of a slab in our DFT code, 6 runs (100 to 292 atoms): 117 to 4,150 s each on 16 vCPUs (AMD EPYC, Intel Xeon).", "r²SCAN+rVV10 single point of a slab in our DFT code, 5 runs (100 to 292 atoms): 60 to 549 s each on 16 vCPUs (AMD EPYC, Intel Xeon)."]}